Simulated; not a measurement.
{"property": "nucleation of a metal on a surface: a small cluster, flat against heaped", "metal": "W", "atoms": 5, "substrate": "hydroxylated α-Al₂O₃(0001), with 15.3 bridging OH per nm²", "series": ["W clusters on hydroxylated α-Al₂O₃(0001), with 15.3 bridging OH per nm², by the number of atoms", "Clusters of 5 atoms on hydroxylated α-Al₂O₃(0001), with 15.3 bridging OH per nm², by the metal", "Clusters of 5 W atoms, by the substrate"], "slab": "The slab was cut from the bulk crystal, with 4 Al–O₃–Al layers, of which the lowest is held. Each outer Al was replaced by three H. Its back is bare and relaxed. Its cell has 154 atoms.", "method": "Plane-wave PAW DFT, with a dipole correction, a 2×2 k-mesh and 0.03 eV of Gaussian smearing, from which the energies are extrapolated to none. r²SCAN+rVV10 (cutoff 570 eV) chose the structures. PBEsol (510 eV) and rev-vdW-DF2 (510 eV) relaxed those again wherever they give a value, with no wider search. All are on r²SCAN+rVV10's lattice. In the DFT code each final energy had a search for lower electronic states with collinear spins, which doesn't try every magnetic order. There is no spin–orbit, zero-point or thermal term, and no vibrations were calculated. The free atom is in each method's lowest state, which needn't be the real atom's.", "search": "The learned potentials PET-MAD-S v1.6.0 and PET-OMat-S v1.0.0 (with D3) and a third one relaxed 570 random, grown and altered starts, and any that split or came within 4.3 Å of its periodic image was dropped. r²SCAN+rVV10 at 450 eV on a 1×1 k-mesh shifted off Γ began to relax 21 of their low structures, and went on with 7, of which 3 had the full settings. A potential also chose some of the relaxations' steps, but every structure here ends on DFT's own forces (at most 0.06 eV/Å, or 0.08 in the other relaxed methods).", "definitions": "A cluster is heaped if an atom sits on top of others, or stands over 1.2 Å above one and clearly further from the slab, so an upright one counts. Any other is called flat, and can be tilted, puckered or even three-dimensional. Either may be a saddle. One under which a bond of the slab has parted counts apart, as reacted. Reactions, alloying and defects weren't searched for. But for their difference, the energies are of the lower of flat and heaped, and a positive binding is a gain.", "known_errors": "This method missed our own marks against measurements. In r²SCAN+rVV10, dimers' binding on metals had a median error of 47% (0.09 eV; always guessing the measured median gives 34%), too strong in 6 of 14, with the right sign in 10 of 11 changes over 0.1 eV. Lone atoms' binding, nearly all on metals, had a median error of 26% (0.53 eV; always guessing the measured median gives 15%), too strong in 21 of 26, with the right sign in 48 of 62 changes over 0.1 eV. Whether the flat cluster of six is the lower gave the observed wetting in 50 of 59 pairs, and wrongly said 'wets' in 9 and 'does not wet' in 0, while guessing that metals alone are wetted gets 50. No nitride, silica or passivated face was among these. A search of twice the effort from another seed, on 25 random pairs of this sort, ended over 0.1 eV lower for 8 of 129 structures and as much higher for 1 (by at most 1.2 eV, or 11% of that one's binding against free atoms). It found 6 forms that the first hadn't, and missed 3. With a denser mesh (and a metal one layer thicker) or a wider sheet, the binding per atom of 12 clusters of four against free atoms moved by at most 0.09 eV (2%). Heaped less flat moved by at most 0.11 eV (10% of its mean size), but for one case whose new search missed the lowest heap, by 2.0 eV.", "doubts": ["Some of these results are doubtful; see the notes after them."], "energies_eV": {"heaped less flat, for the whole cluster (positive if flat is lower)": {"r²SCAN+rVV10": -4.41, "PBEsol": -4.39, "rev-vdW-DF2": -4.36}, "binding per atom, against lone adatoms": {"r²SCAN+rVV10": 3.65, "PBEsol": 4.35, "rev-vdW-DF2": 3.99}, "binding of the last atom, against a lone adatom": {"r²SCAN+rVV10": 5.48, "PBEsol": 6.31, "rev-vdW-DF2": 5.92}, "energy per atom over the bulk metal": {"r²SCAN+rVV10": 3.79, "PBEsol": 3.68, "rev-vdW-DF2": 3.48}, "binding per atom, against free atoms": {"r²SCAN+rVV10": 4.56, "PBEsol": 5.47, "rev-vdW-DF2": 5.25}, "binding against two clusters, of 3 and 2 atoms": {"r²SCAN+rVV10": 6.62, "PBEsol": 7.08, "rev-vdW-DF2": 6.58}}, "agreement_on_the_sign": {"heaped less flat, for the whole cluster (positive if flat is lower)": "all 3 methods agree", "binding per atom, against lone adatoms": "all 3 methods agree"}, "reacted_over_the_lowest_intact_in_r²SCAN+rVV10_eV": -1.98, "structures_in_r²SCAN+rVV10": {"surface_cell_ang": [[12.58, 0.0], [-6.29, 10.89]], "flat": {"shape": "planar", "raised_atoms": 0, "distances_between_neighbours_ang": [2.25, 2.28, 2.41, 2.41, 2.47, 2.58, 2.64], "each_atom's_nearest_in_the_slab_ang": ["O 2.18", "O 2.25", "O 2.24", "O 2.24, H 2.56", "O 2.27"], "heights_over_the_clean_slab's_highest_atom_but_H_ang": [2.08, 2.24, 2.22, 2.24, 2.28], "largest_move_of_a_slab_atom_but_H_ang": 0.14, "bader_charge_e": 0.32, "atoms'_Hirshfeld_moments_muB": [0.1, -0.4, 0.8, -0.8, 0.3], "moment_of_the_cell_muB": 0.0, "highest_filled_and_lowest_empty_level_on_the_mesh_from_the_vacuum_eV": [-4.28, -3.54], "binding_within_the_cluster_lifted_off_and_frozen_eV": 15.77, "binding_of_that_frozen_cluster_to_the_slab_eV": 2.64, "distance_to_its_periodic_image_ang": 7.9, "atoms_from_its_middle_ang": ["W -0.88 0.28 -0.13", "W -1.52 -2.04 0.03", "W 0.72 -1.60 0.01", "W 1.63 0.88 0.03", "W 0.05 2.49 0.07"], "nearest_slab_atoms_ang": ["O -0.80 0.25 -2.32", "O 2.03 0.91 -2.18", "O 0.96 -1.82 -2.21", "O -1.61 -2.26 -2.20", "O 0.12 2.86 -2.17", "H -1.70 0.61 -2.51", "H 2.52 0.06 -2.24", "H 1.83 -1.40 -2.33", "H -1.40 -3.22 -2.30", "H 0.88 3.48 -2.25", "H -2.24 2.35 -1.36", "H -3.37 -0.19 -1.34", "H 2.90 3.08 -1.35", "H -1.46 4.62 -1.33", "H -4.04 -2.99 -1.29", "H 0.25 -4.43 -1.31", "H -2.74 -4.79 -1.29", "H 2.98 -3.66 -1.33", "Al 0.48 1.33 -3.14"]}, "heaped": {"shape": "three-dimensional", "raised_atoms": 3, "distances_between_neighbours_ang": [2.31, 2.35, 2.36, 2.37, 2.44, 2.49, 2.5, 2.79, 2.87], "each_atom's_nearest_in_the_slab_ang": ["H 3.30", "H 2.77, H 2.91", "O 2.21, O 2.26, H 2.44", "H 3.41", "O 2.42, H 2.71, H 2.71, H 2.77"], "heights_over_the_clean_slab's_highest_atom_but_H_ang": [3.89, 3.33, 1.78, 3.88, 2.3], "largest_move_of_a_slab_atom_but_H_ang": 0.19, "bader_charge_e": 0.2, "atoms'_Hirshfeld_moments_muB": [0.1, -0.6, 0.0, 0.3, 0.3], "moment_of_the_cell_muB": 0.0, "highest_filled_and_lowest_empty_level_on_the_mesh_from_the_vacuum_eV": [-3.47, -2.9], "binding_within_the_cluster_lifted_off_and_frozen_eV": 19.15, "binding_of_that_frozen_cluster_to_the_slab_eV": 3.66, "distance_to_its_periodic_image_ang": 9.5, "atoms_from_its_middle_ang": ["W 0.63 1.03 0.86", "W -1.30 -0.90 0.29", "W 0.94 0.02 -1.26", "W 0.94 -1.33 0.85", "W -1.21 1.17 -0.74"], "nearest_slab_atoms_ang": ["O -0.10 -0.08 -3.21", "O 2.37 0.41 -2.96", "O -1.97 1.94 -2.90", "H 0.80 2.27 -2.19", "H -0.11 -1.06 -3.30", "H -1.27 2.61 -3.04", "H -2.58 -0.77 -2.16", "H 2.04 -2.46 -2.18", "H 3.08 1.07 -2.86", "H -1.24 -2.48 -2.15", "O 1.71 -2.16 -3.03", "O 0.75 2.43 -3.17", "Al 1.03 1.00 -4.37", "Al -1.70 0.46 -3.99", "O -2.82 -0.64 -3.11"]}, "reacted": {"shape": "three-dimensional", "distances_between_neighbours_ang": [2.34, 2.34, 2.36, 2.36, 2.4, 2.49, 2.56, 2.82, 2.92], "each_atom's_nearest_in_the_slab_ang": ["H 3.31", "H 1.83", "O 2.16, O 2.21, O 2.45", "H 3.43", "O 2.31, O 2.41, H 2.60, H 2.63"], "heights_over_the_clean_slab's_highest_atom_but_H_ang": [3.76, 3.09, 1.67, 3.81, 1.96], "slab_bonds_parted": {"H–O": 1}, "largest_move_of_a_slab_atom_but_H_ang": 0.17, "bader_charge_e": 1.26, "atoms'_Hirshfeld_moments_muB": [-0.1, 0.4, 0.0, -0.1, -0.2], "moment_of_the_cell_muB": 0.0, "highest_filled_and_lowest_empty_level_on_the_mesh_from_the_vacuum_eV": [-3.68, -2.78], "distance_to_its_periodic_image_ang": 9.6, "atoms_from_its_middle_ang": ["W 0.65 0.99 0.90", "W -1.40 -0.82 0.23", "W 1.01 0.01 -1.19", "W 0.78 -1.37 0.95", "W -1.05 1.20 -0.90"], "nearest_slab_atoms_ang": ["H -2.86 -1.85 -0.15", "O -0.22 0.42 -2.91", "O 2.33 0.75 -2.80", "O -2.10 2.32 -2.77", "O 1.66 -1.78 -2.73", "H 0.86 2.58 -1.99", "H -2.69 -0.52 -2.03", "H 2.18 -2.25 -2.06", "H -1.39 2.99 -2.88", "H -0.59 -1.66 -2.80", "H 3.05 1.41 -2.68", "Al -1.74 0.78 -3.81", "O 0.71 2.83 -2.93", "O -2.92 -0.29 -2.95", "Al 0.91 1.35 -4.11", "Al 2.78 -0.74 -3.79"]}}, "lone_adatom": {"binding_against_the_free_atom_eV": {"r²SCAN+rVV10": 0.91, "PBEsol": 1.12, "rev-vdW-DF2": 1.26}, "in_r²SCAN+rVV10": {"each_atom's_nearest_in_the_slab_ang": ["O 2.07"], "heights_over_the_clean_slab's_highest_atom_but_H_ang": [2.12], "largest_move_of_a_slab_atom_but_H_ang": 0.12, "bader_charge_e": 0.04, "atoms'_Hirshfeld_moments_muB": [3.8], "moment_of_the_cell_muB": 4.0, "highest_filled_and_lowest_empty_level_on_the_mesh_from_the_vacuum_eV": [-3.7, -2.27]}}, "free_atom's_unpaired_electrons": {"r²SCAN+rVV10": 6.0, "PBEsol": 6.0, "rev-vdW-DF2": 6.0, "HSE06+D3(BJ)": 6.0}, "bulk_metal_cohesive_energy_eV": {"r²SCAN+rVV10": 8.35, "PBEsol": 9.14, "rev-vdW-DF2": 8.73}, "clean_slab_in_r²SCAN+rVV10": {"band_edges_from_the_vacuum_on_a_3x3_mesh_through_Gamma_eV": [-5.57, -0.57]}, "other_runs": "Those of the lone adatom, the clean slab and the other references are in this pair's record of two atoms, and each smaller cluster's in its own.", "notes_on_the_results": {"doubts": ["Under the heaped cluster of 4, a slab atom over 4.5 Å away moved by 1.5 Å, so its energy may include a change of the surface itself.", "Under the flat cluster, a slab atom over 4.5 Å away moved by 1.1 Å, so its energy may include a change of the surface itself.", "The lone adatom is only metastable. A separate search found one that stretches or opens a bond of the surface, and is more strongly bound by 4.62 eV in r²SCAN+rVV10 (84% of its binding), 1.93 eV in rev-vdW-DF2 (60% of its binding) and 2.02 eV in PBEsol (64% of its binding).", "With 2, 3, 4 and 5 W a reacted structure lies lower in r²SCAN+rVV10, so the intact ones that the energies use are only metastable."]}, "run_times": ["relaxations with a learned potential, and not DFT, 4 runs (159 atoms): 2 to 29 s each on one shared H100.", "search for a cluster's structures on the learned potential PET-MAD-S v1.6.0 (159 atoms): 1,981 s on 8 vCPUs (AMD EPYC).", "search for a cluster's structures on the learned potential PET-OMat-S v1.0.0 (159 atoms): 3,797 s on 8 vCPUs (AMD EPYC).", "r²SCAN+rVV10 points of a first look at a cluster (first steps chosen on PET-MAD-S v1.6.0, corrected to them), in the DFT code, 2 runs (159 atoms): 471 to 649 s each on 8 vCPUs (AMD EPYC).", "r²SCAN+rVV10 points of a first look at a cluster (first steps chosen on PET-OMat-S v1.0.0, corrected to them), in the DFT code, 12 runs (159 atoms): 398 to 1,395 s each on 8 vCPUs (AMD EPYC, Intel Xeon).", "r²SCAN+rVV10 points of a first look at a cluster, in the DFT code, 7 runs (159 atoms): 400 to 911 s each on 8 vCPUs (AMD EPYC).", "r²SCAN+rVV10 points that relax a cluster (first steps chosen on PET-MAD-S v1.6.0, corrected to them), in the DFT code (159 atoms): 799 s on 8 vCPUs (AMD EPYC).", "r²SCAN+rVV10 points that relax a cluster (first steps chosen on PET-OMat-S v1.0.0, corrected to them), in the DFT code, 3 runs (159 atoms): 1,645 to 2,516 s each on 8 vCPUs (AMD EPYC).", "r²SCAN+rVV10 points that relax a cluster, in the DFT code, 3 runs (159 atoms): 286 to 442 s each on 8 vCPUs (AMD EPYC, Intel Xeon).", "r²SCAN+rVV10 points that relax a cluster, with the search for lower states (first steps chosen on PET-MAD-S v1.6.0, corrected to them), in the DFT code (159 atoms): 936 s on 16 vCPUs (AMD EPYC).", "r²SCAN+rVV10 points that relax a cluster, with the search for lower states, in the DFT code, 2 runs (159 atoms): 1,221 to 1,299 s each on 16 vCPUs (AMD EPYC).", "PBEsol points that relax a cluster, with the search for lower states (first steps chosen on PET-MAD-S v1.6.0, corrected to them), in the DFT code (159 atoms): 1,074 s on 16 vCPUs (AMD EPYC).", "rev-vdW-DF2 points that relax a cluster, with the search for lower states (first steps chosen on PET-MAD-S v1.6.0, corrected to them), in the DFT code (159 atoms): 1,066 s on 16 vCPUs (AMD EPYC).", "r²SCAN+rVV10 single points of a cluster lifted off its slab, with the search for lower states, in the DFT code, 2 runs (5 atoms): 370 to 430 s each on 8 vCPUs (AMD EPYC).", "PBEsol points that relax a cluster, with the search for lower states, in the DFT code (159 atoms): 597 s on 16 vCPUs (Intel Xeon).", "rev-vdW-DF2 points that relax a cluster, with the search for lower states, in the DFT code (159 atoms): 705 s on 16 vCPUs (Intel Xeon)."]}